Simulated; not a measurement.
{"property": "how strain changes a point defect's energies", "host": "zircon-type HfSiO4", "formula": "HfSiO4", "defect": "Si on a site of Hf paired with an interstitial H", "symbol": "Si_Hf–H_i", "method": "Plane-wave PAW DFT, in a supercell of 180 sites with one k-point away from Γ, Gaussian smearing of 0.01 eV and no symmetry, at 0 K and without vibrations, dispersion or spin–orbit coupling. Each charge starts from its own lowest site, structure and spin, which a search of many sites, rebonded shapes and random moves had found in r²SCAN and HSE06, without strain and with an older build. HSE06 relaxed the atoms to 0.005 eV/Å without strain, and to 0.01 at each strain of the series. DD-r²SCAN and r²SCAN each moved the atoms again, without strain. Each method has its own lattice and elastic constants, and its cutoff's middle is 510 eV in HSE06, 570 eV in DD-r²SCAN and 570 eV in r²SCAN. DD-r²SCAN is a dielectric-dependent global hybrid on r²SCAN, whose 26.9% of exact exchange is the inverse of r²SCAN's optical permittivity. Each relaxed cell was searched for lower electronic states, with an open shell's net spin held. A strained one starts from the unstrained structure and magnetic order, so another form may come lower under strain. Dipoles come from the stress less the perfect supercell's, averaged over the defect's own symmetry. Charged formation energies have Kumagai and Oba's correction, with r²SCAN's static permittivity and its slope in the strain. Their dipoles take the band edge's own slope, in place of the program's estimated offset.", "known_error": "Against measurements, and as a share of their mean size, HSE06 missed the volumes of 12 dopants in Si, Ge, GaAs and diamond by 20% on average, the pressure shifts of 16 levels in Si, Ge, GaAs and InP by 19%, and the traceless dipoles of 6 defects in Si and diamond by 26%, with every clear sign right. Most of those levels' shifts are largely the band's own. No other host was checked, and so no oxide or nitride.", "definitions": "Strain and stress are positive in tension. The conventional cell's a lies along x and its b in the plane of x and y, and tensors are listed as xx, yy, zz, yz, xz and xy. The elastic dipole is minus the formation energy's slope in the strain, with the atoms' chemical potentials fixed. The relaxation volume is that energy's slope in the pressure, where 1 Å³ is 6.24 meV/GPa. It's the crystal's change of volume at a fixed number of sites. An atom's listed neighbours are only its nearest, and may leave out bonds that are over about a tenth longer. A charged defect's values depend on where its electrons go, and have the Fermi level tied to the valence band's top unless they name the conduction band. Where a strain splits either edge, dipoles and slopes take its mean, while the series takes the highest valence state and the lowest conduction one. Under biaxial strain the crystal is a film on the named plane with a free face, and under uniaxial stress a bar along the named direction with free sides, both by linear elasticity. Slopes are for the printed orientation under each equivalent plane or direction. The series takes at each sign the one that lowers the energy most, as if the defect could turn. Each charge is oriented and turned by itself, so the difference of two charges' printed slopes needn't be a level's. The values hold only for the printed form and its copies under the host's symmetry. Any form on an unlike site or along an unlike bond wasn't strained, though it can lie close in energy and have slopes of the other sign.", "notes": ["By the search it can also take the charge -3, at which it wasn't strained.", "All the methods share a supercell and k-point that needn't have the host's symmetry. Where an unpaired electron has nearly equal orbitals to choose from, that can pick one or turn the dipole.", "At a biaxial strain of +1% in HSE06, the charge -1 may have changed its form, as an atom moved 0.29 Å and its energy is 20 meV lower than the stresses account for."], "host_crystal": {"space_group": "I4_1/amd", "a_b_c_Å": {"HSE06": [6.591, 6.591, 5.958], "DD-r²SCAN": [6.552, 6.552, 5.937], "r²SCAN": [6.581, 6.581, 5.971]}, "volume_per_atom_Å3": {"HSE06": 10.78, "DD-r²SCAN": 10.62, "r²SCAN": 10.78}, "bulk_modulus_GPa": {"HSE06": 231, "DD-r²SCAN": 248, "r²SCAN": 235}, "elastic_constants_in_HSE06_GPa": {"C11": 438, "C12": 66, "C13": 155, "C33": 507, "C44": 116, "C66": 53}, "band_gap_eV": {"HSE06": 7.24, "DD-r²SCAN": 8.67, "r²SCAN": 5.99}, "gap_under_pressure_meV_per_GPa": {"HSE06": 24.6, "DD-r²SCAN": 24.3, "r²SCAN": 24.8}, "dipole_to_add_per_unit_charge_for_the_conduction_band_in_HSE06_eV": [5.8, 5.8, 5.3, 0.0, 0.0, 0.0]}, "states": [{"charge": 2, "net_spin_μB": 1, "structure_in_HSE06": {"point_group_within_0.04_Å": "1", "in_words": "One H lies between the sites, with 1 O at 0.98 Å. One Si has 4 O at 1.68 to 1.76 Å and 1 O at 1.91 Å, and lies 0.79 Å from a site of Hf, which in the perfect crystal has 8 neighbours at a mean 2.19 Å. The host's other largest moves are O by 0.39 Å, O by 0.38 Å and O by 0.33 Å. The largest moments, in μB, are 0.70 on O.", "nearest_atoms_Å": ["H -0.96 0.39 0.75", "Si 0.96 -0.39 -0.75", "O -1.60 -0.27 0.42", "O 1.81 -0.41 -2.19", "O 2.39 -0.40 0.22", "O 0.63 1.33 -0.60", "O 0.64 -2.11 -0.53", "O -0.54 -0.41 -1.94", "O 0.34 -1.70 2.07"]}, "Bader_charges_and_volumes_in_HSE06": "H +0.65 e and 1.3 Å³; Si +3.30 e and 3.1 Å³; the perfect host's Hf +2.85 e and 9.4 Å³; the perfect host's O -1.54 e and 13.1 Å³; the perfect host's Si +3.30 e and 2.8 Å³", "elastic_dipole_eV": {"HSE06": [-1.7, -17.0, 9.1, 0.8, -8.0, -0.7], "DD-r²SCAN": [-3.5, -17.5, 8.6, 0.9, -7.9, -0.5], "r²SCAN": [-2.9, -18.3, 7.6, 0.7, -6.6, -0.3]}, "relaxation_volume_Å3": {"HSE06": -3.7, "DD-r²SCAN": -3.9, "r²SCAN": -4.4}, "relaxation_volume_with_the_Fermi_level_at_the_conduction_band_Å3": {"HSE06": 4.2, "DD-r²SCAN": 3.9, "r²SCAN": 3.5}, "slopes_of_the_formation_energy": {"meV_per_%_of_biaxial_strain": {"(0 0 1)": {"HSE06": 243, "DD-r²SCAN": 262, "r²SCAN": 260}}, "meV_per_%_of_strain_under_uniaxial_stress": {"[1 0 0]": {"HSE06": 36, "DD-r²SCAN": 50, "r²SCAN": 43}, "[0 1 0]": {"HSE06": 196, "DD-r²SCAN": 198, "r²SCAN": 204}}}}, {"charge": 1, "net_spin_μB": 0, "structure_in_HSE06": {"point_group_within_0.1_Å": "1", "in_words": "One H lies between the sites, with 1 O at 0.99 Å. One Si has 4 O at 1.68 to 1.76 Å and 1 O at 1.95 Å, and lies 0.79 Å from a site of Hf, which in the perfect crystal has 8 neighbours at a mean 2.19 Å. The host's other largest moves are O by 0.41 Å and O by 0.39 Å.", "nearest_atoms_Å": ["H -0.93 0.37 0.79", "Si 0.93 -0.37 -0.79", "O -1.61 -0.22 0.40", "O 1.77 -0.36 -2.25", "O 2.39 -0.35 0.14", "O 0.61 -2.07 -0.64", "O 0.60 1.35 -0.65", "O -0.59 -0.36 -2.01"]}, "Bader_charges_and_volumes_in_HSE06": "H +0.65 e and 1.2 Å³; Si +3.30 e and 3.1 Å³", "elastic_dipole_eV": {"HSE06": [-4.1, -19.3, 7.2, -0.2, -8.3, -0.8], "DD-r²SCAN": [-5.4, -20.9, 6.6, 0.0, -8.3, -0.8], "r²SCAN": [-4.8, -19.6, 6.5, -0.1, -7.9, -0.8]}, "relaxation_volume_Å3": {"HSE06": -5.3, "DD-r²SCAN": -5.6, "r²SCAN": -5.4}, "relaxation_volume_with_the_Fermi_level_at_the_conduction_band_Å3": {"HSE06": -1.3, "DD-r²SCAN": -1.7, "r²SCAN": -1.4}, "slopes_of_the_formation_energy": {"meV_per_%_of_biaxial_strain": {"(0 0 1)": {"HSE06": 278, "DD-r²SCAN": 303, "r²SCAN": 284}}, "meV_per_%_of_strain_under_uniaxial_stress": {"[1 0 0]": {"HSE06": 53, "DD-r²SCAN": 62, "r²SCAN": 57}, "[0 1 0]": {"HSE06": 212, "DD-r²SCAN": 225, "r²SCAN": 213}}}}, {"charge": -1, "net_spin_μB": 0, "structure_in_HSE06": {"point_group_within_0.1_Å": "1", "in_words": "One H has 1 Si at 1.40 Å, and lies 0.59 Å from a site of Hf, which in the perfect crystal has 8 neighbours at a mean 2.19 Å. One Si has 1 H at 1.40 Å and 3 O at 1.67 to 1.72 Å, and lies 0.81 Å from a site of Hf, which in the perfect crystal has 8 neighbours at a mean 2.19 Å.", "nearest_atoms_Å": ["H -0.54 0.38 0.23", "Si 0.54 -0.38 -0.23", "O 2.05 -0.08 0.39", "O 0.15 -2.00 -0.40", "O 1.10 -0.04 -1.82"]}, "Bader_charges_and_volumes_in_HSE06": "H -0.59 e and 5.8 Å³; Si +3.12 e and 3.5 Å³", "elastic_dipole_eV": {"HSE06": [15.9, 10.9, 12.6, -2.2, -2.8, -1.8], "DD-r²SCAN": [16.3, 11.0, 12.8, -2.4, -3.0, -1.7], "r²SCAN": [15.9, 10.8, 12.7, -2.3, -2.9, -1.7]}, "relaxation_volume_Å3": {"HSE06": 9.2, "DD-r²SCAN": 8.7, "r²SCAN": 9.0}, "relaxation_volume_with_the_Fermi_level_at_the_conduction_band_Å3": {"HSE06": 5.2, "DD-r²SCAN": 4.8, "r²SCAN": 5.0}, "slopes_of_the_formation_energy": {"meV_per_%_of_biaxial_strain": {"(0 0 1)": {"HSE06": -190, "DD-r²SCAN": -195, "r²SCAN": -188}}, "meV_per_%_of_strain_under_uniaxial_stress": {"[1 0 0]": {"HSE06": -117, "DD-r²SCAN": -120, "r²SCAN": -116}, "[0 1 0]": {"HSE06": -65, "DD-r²SCAN": -65, "r²SCAN": -62}}}}], "levels": [{"transition": "(+2/+1)", "notes": ["In r²SCAN it lies outside the gap."], "above_the_valence_band_eV": {"HSE06": 0.34, "DD-r²SCAN": 1.07, "r²SCAN": -0.24}, "growth_of_its_distance_from_the_valence_band_meV_per_GPa": {"HSE06": -10, "DD-r²SCAN": -10, "r²SCAN": -6}, "growth_of_its_distance_from_the_conduction_band_meV_per_GPa": {"HSE06": 34, "DD-r²SCAN": 34, "r²SCAN": 31}}, {"transition": "(+1/-1)", "above_the_valence_band_eV": {"HSE06": 3.93, "DD-r²SCAN": 4.77, "r²SCAN": 3.09}, "growth_of_its_distance_from_the_valence_band_meV_per_GPa": {"HSE06": 45, "DD-r²SCAN": 44, "r²SCAN": 45}, "growth_of_its_distance_from_the_conduction_band_meV_per_GPa": {"HSE06": -20, "DD-r²SCAN": -20, "r²SCAN": -20}}], "agreement_of_the_methods": "Each of the defect's volumes and slopes has 3 methods. Of the 19 that aren't close to zero, they agree on every sign, and their range is a median 7% of the largest size. They agree on the order of the charges' volumes.", "series_in_HSE06": {"hydrostatic_pressure": {"volume_change_%": [-1.5, 0.0, 1.5], "pressure_GPa": [3.61, 0.0, -3.33], "band_gap_eV": [7.323, 7.238, 7.152], "charge_+2": {"change_in_formation_energy_meV": [-88, 0, 62], "the_same_at_the_conduction_band_meV": [81, 0, -111], "mean_distance_from_H_to_its_1_nearest_O_Å": [0.981, 0.98, 0.977], "mean_distance_from_Si_to_its_4_nearest_O_Å": [1.728, 1.731, 1.734]}, "charge_+1": {"change_in_formation_energy_meV": [-124, 0, 97], "the_same_at_the_conduction_band_meV": [-40, 0, 11], "mean_distance_from_H_to_its_1_nearest_O_Å": [0.995, 0.991, 0.987], "mean_distance_from_Si_to_its_4_nearest_O_Å": [1.725, 1.727, 1.728]}, "charge_-1": {"change_in_formation_energy_meV": [190, 0, -206], "mean_distance_from_H_to_its_1_nearest_Si_Å": [1.395, 1.4, 1.404], "mean_distance_from_Si_to_its_1_nearest_H_Å": [1.395, 1.4, 1.404]}, "(+2/+1)_above_the_valence_band_eV": [0.303, 0.339, 0.375], "(+1/-1)_above_the_valence_band_eV": [4.091, 3.934, 3.783]}, "biaxial_strain_on_(0 0 1)": {"strain_%": [-2.0, -1.0, 0.0, 1.0, 2.0], "stress_GPa": [-9.11, -4.33, 0.0, 3.88, 7.31], "volume_change_per_unit_strain": 1.39, "band_gap_eV": [7.374, 7.32, 7.238, 7.15, 7.062], "rise_of_the_valence_top_beyond_its_mean_slope_meV": [-2, 1, 0, 5, 11], "charge_+2": {"change_in_formation_energy_meV": [-571, -257, 0, 222, 399], "the_same_at_the_conduction_band_meV": [-300, -93, 0, 46, 46], "mean_distance_from_H_to_its_1_nearest_O_Å": [0.986, 0.982, 0.98, 0.977, 0.976], "mean_distance_from_Si_to_its_4_nearest_O_Å": [1.719, 1.725, 1.731, 1.738, 1.743]}, "charge_+1": {"change_in_formation_energy_meV": [-644, -296, 0, 257, 468], "the_same_at_the_conduction_band_meV": [-508, -215, 0, 169, 291], "mean_distance_from_H_to_its_1_nearest_O_Å": [1.001, 0.995, 0.991, 0.987, 0.983], "mean_distance_from_Si_to_its_4_nearest_O_Å": [1.717, 1.722, 1.727, 1.733, 1.738]}, "charge_-1": {"change_in_formation_energy_meV": [312, 173, 0, -243, -506], "mean_distance_from_H_to_its_1_nearest_Si_Å": [1.39, 1.395, 1.4, 1.402, 1.408], "mean_distance_from_Si_to_its_1_nearest_H_Å": [1.39, 1.395, 1.4, 1.402, 1.408]}, "(+2/+1)_above_the_valence_band_eV": [0.267, 0.3, 0.339, 0.374, 0.408], "(+1/-1)_above_the_valence_band_eV": [4.412, 4.169, 3.934, 3.684, 3.448]}, "uniaxial_stress_along_[1 0 0]_unless_another_is_named": {"strain_%": [-1.0, 0.0, 1.0], "stress_GPa": [-4.05, 0.0, 3.74], "volume_change_per_unit_strain": 0.66, "band_gap_eV": [7.277, 7.238, 7.197], "charge_+2": {"direction": ["[0 1 0]", null, "[1 0 0]"], "change_in_formation_energy_meV": [-205, 0, 21], "the_same_at_the_conduction_band_meV": [-128, 0, -62], "mean_distance_from_H_to_its_1_nearest_O_Å": [0.98, 0.98, 0.978], "mean_distance_from_Si_to_its_4_nearest_O_Å": [1.726, 1.731, 1.733]}, "charge_+1": {"direction": ["[0 1 0]", null, "[1 0 0]"], "change_in_formation_energy_meV": [-220, 0, 39], "the_same_at_the_conduction_band_meV": [-181, 0, -3], "mean_distance_from_H_to_its_1_nearest_O_Å": [0.99, 0.991, 0.986], "mean_distance_from_Si_to_its_4_nearest_O_Å": [1.721, 1.727, 1.727]}, "charge_-1": {"direction": ["[0 1 0]", null, "[1 0 0]"], "change_in_formation_energy_meV": [53, 0, -123], "mean_distance_from_H_to_its_1_nearest_Si_Å": [1.399, 1.4, 1.403], "mean_distance_from_Si_to_its_1_nearest_H_Å": [1.399, 1.4, 1.403]}, "(+2/+1)_above_the_valence_band_eV": [0.325, 0.339, 0.357], "(+1/-1)_above_the_valence_band_eV": [4.071, 3.934, 3.854]}}, "run_times": ["HSE06 relaxation and search for lower states of the perfect supercell, in the DFT code (180 atoms): 38 s on one H200.", "HSE06 relaxation and search for lower states, in the DFT code, 4 runs (181 atoms): 43 to 48 s each on one H100.", "HSE06 relaxations and searches for lower states under strain of the perfect supercell, in the DFT code, 4 runs (180 atoms): 69 to 143 s each on one H200.", "HSE06 relaxations and searches for lower states under strain, in the DFT code, 3 runs (181 atoms): 281 to 333 s each on one H100.", "DD-r²SCAN relaxation and search for lower states of the perfect supercell, in the DFT code (180 atoms): 55 s on one H200.", "DD-r²SCAN relaxation and search for lower states, in the DFT code, 3 runs (181 atoms): 65 to 85 s each on one H100.", "r²SCAN relaxation and search for lower states of the perfect supercell, in the DFT code (180 atoms): 201 s on 16 vCPUs (AMD EPYC).", "r²SCAN relaxation and search for lower states, in the DFT code, 3 runs (181 atoms): 285 to 572 s each on 16 vCPUs (AMD EPYC 9755, Intel Xeon 6975P-C)."]}